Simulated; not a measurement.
{"formula": "CuScTe2", "space_group": "R3m", "property": "Raman spectrum", "method": {"name": "harmonic modes at Γ, from force constants by displacements in r²SCAN+rVV10, and Born charges and Raman tensors by perturbation theory in r²SCAN, with Placzek's formula for a powder's areas at 532 nm and 300 K, off resonance", "program": "The DFT code, with our own scripts for the modes, their symmetries and their areas", "known_error": "In our tests on 40 insulators, half of 110 measured Raman lines were met within 1.4%, and nine in ten within 7%."}, "notes": ["Strongest means of largest area. Widths aren't calculated, and a narrow line may stand taller.", "Only a few kinds of bond are examined in naming a mode's motion, so it may also stretch others.", "Copper's filled 3d levels lie too high in r²SCAN, which often makes the gap far too narrow, so the electrons' response may be several times too large.", "Stability away from Γ wasn't calculated.", "The remaining notes are on the crystal's structure and ground state.", "r²SCAN+rVV10 puts Cu's and Ag's filled d levels too high, so such a compound's gap is typically 0.6 to 1.1 eV too narrow, and can close.", "With spin–orbit coupling a gap in r²SCAN+rVV10 is usually too narrow, so it needn't be nearer the real one than the gap without."], "caution": "Some of these results are doubtful; see the notes after them.", "structure": {"cell": {"a": 4.172, "c": 20.705}, "sites": [["Cu", "3a", 0, 0, 0], ["Sc", "3a", 0, 0, 0.135], ["Te", "3a", 0, 0, 0.3793], ["Te", "3a", 0, 0, 0.8772]], "relaxed_in": "r²SCAN+rVV10", "starting_structure": "a guess, made by putting other elements into another crystal's structure, and relaxing or resizing it with learned potentials"}, "values": {"lines_allowed_by_symmetry": 6, "strongest_line_cm-1": null, "strongest_line_percent_of_area": null, "strongest_line_efficiency_1e-9_per_cm_per_sr": null, "total_efficiency_1e-9_per_cm_per_sr": null, "lines": [{"frequency_cm-1": 68, "symmetry": "E", "area_percent_of_strongest": null, "kinetic_energy_and_motion": "Te 66%, Cu 26%"}, {"frequency_cm-1": 125, "symmetry": "A1", "area_percent_of_strongest": null, "kinetic_energy_and_motion": "Te 81%, Cu 18%"}, {"frequency_cm-1": 154, "symmetry": "E", "area_percent_of_strongest": null, "kinetic_energy_and_motion": "Cu 50%, Te 41%; stretches Cu–Te"}, {"frequency_cm-1": 172, "symmetry": "E", "area_percent_of_strongest": null, "kinetic_energy_and_motion": "Sc 71%, Te 23%"}, {"frequency_cm-1": 185, "symmetry": "A1", "area_percent_of_strongest": null, "kinetic_energy_and_motion": "Cu 61%, Te 39%; stretches Cu–Te"}, {"frequency_cm-1": 264, "symmetry": "A1", "area_percent_of_strongest": null, "kinetic_energy_and_motion": "Sc 86%"}], "optical_modes_by_where_symmetry_allows_them": {"Raman and infrared": "3A1 + 3E"}, "mean_electronic_permittivity": 12.84}, "ground_state": {"method": "r²SCAN+rVV10", "program": "dft", "energy_above_hull_meV_per_atom": 8, "magnetic_order": "none"}, "notes_on_the_results": {"notes": ["In r²SCAN+rVV10 the crystal has almost no gap, so any laser would be in resonance. So the lines' areas are unsettled, and nothing that rests on them counts as a value.", "By the unsettled areas, the line of largest area, at 125 cm⁻¹ and of symmetry A1, has an efficiency of 6544 × 10⁻⁹ per cm and steradian, and 37% of the area of all the transverse lines. Together, they have 17581 × 10⁻⁹ per cm and steradian.", "The line at 68 cm⁻¹ is 79% as strong as the strongest, so the calculation's error could make them change places.", "In the vibration at 125 cm⁻¹, with the largest move of an atom taken as 0.1 Å, the first-order changes of length include −0.02 to +0.06 Å for Cu–Te (2.54 to 2.59 Å long, and changing most at 2.59), +0.05 Å for Sc–Cu (2.79 Å long) and −0.07 to −0.02 Å for Sc–Te (2.87 to 3.03 Å long, and changing most at 3.03).", "For the three strongest lines by the unsettled areas, the sites with at least 15% of the kinetic energy are: Te1 (63%), Te2 (19%) and Cu (18%) in the A1 line at 125 cm⁻¹; Te2 (44%), Cu (26%) and Te1 (22%) in the E line at 68 cm⁻¹; Cu (61%) and Te2 (38%) in the A1 line at 185 cm⁻¹. An element's sites are numbered in the structure's order.", "With a least direct gap of only 0.81 eV in r²SCAN+rVV10, the Raman strengths are rough, and in our test a gap of 1.2 eV gave ZnO the wrong strongest line. They grow fast as a gap narrows, so any error in the gap shows in them, and a laser of 2.33 eV that is near the real gap, or above it, gives other strengths, by resonance.", "Polar modes are given at their transverse frequencies, with only the Raman area that is scattered within about 15 cm⁻¹ of those. Their longitudinal and oblique waves scatter at other frequencies, up to 277 cm⁻¹, and are left out of the lines, the total and the shares.", "Spin–orbit coupling, which this spectrum leaves out, closes the crystal's calculated gap, and if it closes the real one these values don't hold.", "The remaining notes are on the crystal's structure and ground state.", "Spin–orbit coupling takes the ground state's density of states at the Fermi level from 0.00 to 0.05 per eV per atom."]}, "run_times": {"this_property": ["r²SCAN+rVV10 finite-difference Γ-point phonons with their ground state (4 atoms, 256 k-points): 21 s on 16 vCPUs (AMD EPYC).", "r²SCAN DFPT permittivity and Born charges with their ground state (4 atoms, 256 k-points, 1,372-point k-mesh for the density and further k-points of its own for the field's response): 1.7 min on 4 vCPUs (AMD EPYC).", "r²SCAN DFPT Raman tensors and χ⁽²⁾ with their ground state (4 atoms, 6×6×6 k-mesh, 17×17×17 k-mesh for the density and further k-points of its own for the field's response): 5.8 min on 16 vCPUs (AMD EPYC).", "Together these used 1.7 vCPU-hours."]}}